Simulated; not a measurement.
{"formula": "CuPSe", "space_group": "Pnma", "property": "Bader charges", "method": {"name": "r²SCAN, with Bader's analysis of the density", "program": "our DFT code", "known_error": "In our tests on over 100 crystals, our DFT code's and VASP's mean charges of an element differed by 0.01 e in the median, and by about 0.3 e at most, in perchlorates, where our DFT code's match a calculation with all the electrons."}, "notes": ["A Bader charge is not an oxidation state: in a salt it's usually smaller, and in an alloy it also counts how the atoms share the space.", "Our own script averages the atoms' charges, and gives any maximum of the density on a bond between two like atoms of a non-metal or metalloid to those atoms.", "Electrons between the atoms, as in an electride, count as an atom's unless the density has a maximum there.", "The remaining notes are on the crystal's structure and ground state.", "r²SCAN puts Cu's and Ag's filled d levels too high, so such a compound's gap is typically 0.6 to 1.1 eV too narrow, and can close."], "structure": {"cell": {"a": 11.522, "b": 3.723, "c": 5.409}, "sites": [["Cu", "4c", 0.1551, 0.25, 0.1081], ["P", "4c", 0.0109, 0.25, 0.3727], ["Se", "4c", 0.336, 0.25, 0.3277]], "relaxed_in": "r²SCAN", "starting_structure": "a guess, made by putting other elements into another crystal's structure, and relaxing or resizing it with learned potentials"}, "values": {"mean_charges_e": {"Cu": 0.39, "P": 0.07, "Se": -0.47}, "mean_basin_volumes_Å3": {"Cu": 14.5, "P": 18.8, "Se": 24.7}}, "ground_state": {"method": "r²SCAN", "program": "our DFT code", "energy_above_hull_meV_per_atom": 6, "magnetic_order": "none"}, "run_times": {"this_property": ["Our DFT code, r²SCAN single point with Bader charges (12 atoms, 378 k-points): 23 s on 4 vCPUs (AMD EPYC)."]}}